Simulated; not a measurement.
{"formula": "Nb7Au", "space_group": "P4/mmm", "property": "Bader charges", "method": {"name": "r²SCAN, with Bader's analysis of the density", "program": "our DFT code", "known_error": "In our tests on over 100 crystals, our DFT code's and VASP's mean charges of an element differed by 0.01 e in the median, and by about 0.3 e at most, in perchlorates, where our DFT code's match a calculation with all the electrons."}, "notes": ["Sites are numbered by element in the order of the structure's list, and are given only where an element's atoms differ by 0.05 e or more.", "A Bader charge is not an oxidation state: in a salt it's usually smaller, and in an alloy it also counts how the atoms share the space.", "Our own script averages the atoms' charges, and gives any maximum of the density on a bond between two like atoms of a non-metal or metalloid to those atoms.", "Electrons between the atoms, as in an electride, count as an atom's unless the density has a maximum there.", "The values leave out spin–orbit coupling."], "values": {"mean_charges_e": {"Nb": 0.21, "Au": -1.5}, "charges_of_unlike_sites_e": {"Nb1": -0.02, "Nb2": 0.14, "Nb3": 0.31}, "mean_basin_volumes_Å3": {"Nb": 17.2, "Au": 23.0}}, "structure": {"cell": {"a": 6.519, "c": 3.371}, "sites": [["Nb", "1a", 0, 0, 0], ["Nb", "2f", 0, 0.5, 0], ["Nb", "4k", 0.2443, 0.2443, 0.5], ["Au", "1c", 0.5, 0.5, 0]], "relaxed_in": "r²SCAN", "starting_structure": "a guess, made by putting other elements into another crystal's structure, and relaxing or resizing it with learned potentials"}, "ground_state": {"method": "r²SCAN", "program": "our DFT code", "energy_above_hull_meV_per_atom": 0, "magnetic_order": "none"}, "run_times": {"this_property": ["Our DFT code, r²SCAN single point with Bader charges (8 atoms, 648 k-points): 27 s on 4 vCPUs (AMD EPYC)."]}}